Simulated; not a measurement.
{"formula": "FrCeTe2", "space_group": "R-3m", "property": "magnetic ground state among collinear orders", "method": {"name": "r²SCAN+rVV10", "program": "dft", "known_error": "On compounds of Ce, Yb and the actinides in our tests, it told rightly whether a magnet has a net moment or is an antiferromagnet in 29 of 41, and gave moments to 30 of 43 that have no magnetic order."}, "notes": ["The moments are spins alone, and a site's is that within a sphere whose radius is about 0.4 of its atom's shortest bond.", "The values with spin–orbit coupling rest on a further run, with no atom moved and the spins started along c. All the others leave it out. A small change in Ce's spin doesn't show that the coupling matters little.", "Two compounds that might be among its lowest competing phases, Fr₃Ce₁₁Te₁₈ (structure by analogy, space group C2/m, with 32 atoms in its primitive cell) and FrCe₃Te₅ (structure by analogy, space group Pnma, with 36 atoms in its primitive cell), went uncalculated, so the energy above the hull may be too low.", "Nearly all the compounds of Fr from which the hull is built are copies of like elements' compounds, so a missing competing phase is likelier than usual.", "r²SCAN leaves the 4f electron of trivalent Ce at the Fermi level, which can make an insulator a metal. A partly filled 4f shell has several states in r²SCAN, and a calculation can end in one that is up to 0.1 eV per atom above the lowest.", "The nearest spins form triangles, whose three spins can't all be opposed. So a non-collinear order, which this search leaves out, may be lower.", "The moment on Ce is the spin alone, without the orbital moment, which opposes the spin and is usually larger."], "caution": "Some of these results are doubtful; see the notes after them.", "structure": {"cell": {"a": 4.694, "c": 27.074}, "sites": [["Fr", "3a", 0, 0, 0], ["Ce", "3b", 0, 0, 0.5], ["Te", "6c", 0, 0, 0.2308]], "relaxed_in": "r²SCAN+rVV10", "starting_structure": "a guess, made by putting other elements into another crystal's structure, with its cell estimated from like compounds, by learned potentials and a fit to DFT's volumes"}, "values": {"magnetic_order": "antiferromagnetic", "kind_of_order_is_decided_in_this_method": true, "net_moment_μB_per_formula_unit": 0.0, "site_moments_μB": {"Ce": [1.05, -1.05]}, "with_spin_orbit": {"sizes_of_spin_moments_μB": {"Ce": 1.04}}, "without_it_on_the_same_k_points": {"sizes_of_spin_moments_μB": {"Ce": 1.05}}, "list_of_orders": [{"order": "the ground state's order (spins opposed in 2/3 of the Ce–Ce pairs at 4.69 Å and 1/3 at 9.42 Å)", "energy_meV_per_magnetic_atom": -0.5}, {"order": "spins opposed in 2/3 of the Ce–Ce pairs at 4.69 Å and 2/3 at 9.42 Å", "energy_meV_per_magnetic_atom": -0.5}, {"order": "spins opposed in none of the Ce–Ce pairs at 4.69 Å and all at 9.42 Å", "energy_meV_per_magnetic_atom": -0.1}, {"order": "parallel spins", "energy_meV_per_magnetic_atom": 0}]}, "ground_state": {"method": "r²SCAN+rVV10", "program": "dft", "energy_above_hull_meV_per_atom": 0}, "notes_on_the_results": {"notes": ["By their coarse meshes of k-points, the list's energies can be several meV off.", "The lowest orders that were compared lie within 1 meV per magnetic atom of each other, so in this method the crystal would order only below about 10 K, if at all, unless other pairs of spins couple more strongly.", "Spins are opposed in 2/3 of the Ce–Ce pairs at 4.69 Å. The spins form alternating (101) layers, 4.0 Å apart.", "This is the lowest state found from five collinear starts. The list's distances and energies, per Ce, are from rougher runs with fewer k-points, on the structure relaxed from parallel spins. With the full k-points, and relaxed only where that promised a gain, this state lies 1.0 meV per Ce below parallel spins. Relaxing this order promised next to no gain, so its structure is the one to which the parallel start relaxed. The list leaves out the state without moments, which lies at +685.", "Beside the open 4f shell of trivalent Ce, the gap in r²SCAN+rVV10 usually opens at the 4f levels, and one of this size was typically a third of HSE06's in our tests."]}}